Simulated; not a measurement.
{"series": "Adsorption of SiH2I2 on hydroxylated (0001) faces of semiconductors", "what_changes": "the compound", "about": "These values are gathered from the members' own records, and the series may have further members that aren't given here. A pair of members is compared in the methods that have both. The methods disagree on it if two put it in opposite orders, each by more than any stated margin, and it's otherwise too close to tell if one is within that margin. Signs are counted likewise. A percentage is null where the mean size is within the margin. Agreement between methods doesn't show that they're right.", "quantities": [{"quantity": "adsorption energy, in eV", "methods_and_checks": ["Plane-wave PAW DFT, with one adsorbate in a periodic slab's cell. A learned potential proposed the poses, r²SCAN+rVV10 relaxed the best, and the other functionals took its lowest structure, which they relaxed again on metals and left as it was elsewhere, so another form may be lower in them. Each value is for the lowest structure found in which the adsorbate stays whole, counted from the clean slab and the free adsorbate, and is negative for binding. A member that reacted in every start, or in effect in its lowest structure, is missing. Reactions weren't searched for and no barrier was calculated, so a member with no remark on a lower product may be only metastable too. Members can also differ in their cell, as each one's coverage shows, and unlike surfaces in their slab's thickness and in how fully they're ended."], "members": [{"member": "4H-SiC(0001), with one OH on each top Si atom", "note": "1.0 per nm²; no bond to the surface; its class is unchecked against measurements", "r²SCAN+rVV10": -0.4, "rev-vdW-DF2": -0.35, "RPBE-D3": -0.39, "HSE06-D3": -0.54, "ωB97M-V": -0.46}, {"member": "GaN(0001), with OH on three in four of the top Ga atoms and H₂O on the rest", "note": "1.0 per nm²; Si bonded to the surface's O at 1.79 Å, hydrogen-bonded, with 1 O–H bond of the slab opened; counted from a metastable form of the clean slab; the search also met a lower product of a reaction, at -1.72 eV in r²SCAN+rVV10; its class is unchecked against measurements", "r²SCAN+rVV10": -0.84, "rev-vdW-DF2": -0.6, "RPBE-D3": -0.39, "HSE06-D3": -1.06, "ωB97M-V": -0.82}, {"member": "hydroxylated wurtzite ZnO(0001), with 5.6 bridging OH per nm²", "note": "0.9 per nm²; Si bonded to the surface's O at 1.73 Å, hydrogen-bonded, with 3 Zn–O bonds of the slab opened; the search also met a lower product of a reaction, at -5.50 eV in r²SCAN+rVV10; its class is unchecked against measurements", "r²SCAN+rVV10": -1.76, "rev-vdW-DF2": -1.5, "RPBE-D3": -1.65, "HSE06-D3": -2.06, "ωB97M-V": -1.74}], "agreement": {"margin": 0.05, "all methods": {"on_each_member's_sign": {"agree": 3, "disagree": 0}, "on_each_pair's_order": {"agree": 2, "disagree": 0, "too_close_to_tell": 1}}, "rev-vdW-DF2 against r²SCAN+rVV10": {"on_each_member's_sign": {"agree": 3, "disagree": 0}, "on_each_pair's_order": {"agree": 3, "disagree": 0}, "mean_difference": 0.183, "mean_absolute_difference_as_percent_of_the_mean_size": 18.3, "mean_absolute_difference_in_changes_between_members_as_percent_of_their_mean_size": 15.4}, "RPBE-D3 against r²SCAN+rVV10": {"on_each_member's_sign": {"agree": 3, "disagree": 0}, "on_each_pair's_order": {"agree": 2, "disagree": 0, "too_close_to_tell": 1}, "mean_difference": 0.19, "mean_absolute_difference_as_percent_of_the_mean_size": 19.0, "mean_absolute_difference_in_changes_between_members_as_percent_of_their_mean_size": 32.4}, "HSE06-D3 against r²SCAN+rVV10": {"on_each_member's_sign": {"agree": 3, "disagree": 0}, "on_each_pair's_order": {"agree": 3, "disagree": 0}, "mean_difference": -0.22, "mean_absolute_difference_as_percent_of_the_mean_size": 22.0, "mean_absolute_difference_in_changes_between_members_as_percent_of_their_mean_size": 11.8}, "ωB97M-V against r²SCAN+rVV10": {"on_each_member's_sign": {"agree": 3, "disagree": 0}, "on_each_pair's_order": {"agree": 3, "disagree": 0}, "mean_difference": -0.00667, "mean_absolute_difference_as_percent_of_the_mean_size": 3.3, "mean_absolute_difference_in_changes_between_members_as_percent_of_their_mean_size": 5.9}}}]}